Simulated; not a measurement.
{"formula": "Fr2NaPbF6", "space_group": "Fm-3m", "property": "band gap", "method": {"name": "HSE06, without phonons or spin–orbit coupling, but for the values that name the coupling", "program": "dft", "known_error": "We have no test on such magnets, and in our tests on 44 magnetic insulators of 3d metals HSE06 missed the measured gap by 0.7 eV on average."}, "notes": ["Whether the gap is direct is judged in the zone of the magnetic cell, which is twice as large as the crystal's primitive cell and folds its bands.", "That is with the moments along c, and is only an estimate, since a magnet's band edges may be other states in the two methods.", "The remaining notes are on the crystal's structure and ground state.", "Nearly all the compounds of Fr from which the hull is built are copies of like elements' compounds, so a missing competing phase is likelier than usual.", "r²SCAN can choose the wrong magnetic order, or give one to a crystal that really has none."], "caution": "The crystal's structure or ground state is in some doubt; see the notes after the results.", "structure": {"cell": {"a": 9.213}, "sites": [["Fr", "8c", 0.25, 0.25, 0.25], ["Na", "4a", 0, 0, 0], ["Pb", "4b", 0.5, 0.5, 0.5], ["F", "24e", 0.2551, 0, 0]], "relaxed_in": "r²SCAN", "starting_structure": "a guess, made by putting other elements into another crystal's structure, with its cell estimated from like compounds, by learned potentials and a fit to DFT's volumes"}, "values": {"band_gap_eV": 1.26, "gap_type": "indirect", "least_direct_gap_eV": 1.52, "band_gap_with_spin_orbit_eV": 1.26, "sizes_of_the_largest_moments_within_atomic_spheres_μB": {"Pb": 0.19, "F": 0.1}}, "ground_state": {"method": "r²SCAN", "program": "dft", "energy_above_hull_meV_per_atom": 27, "band_gap_eV": 0.38, "band_gap_with_spin_orbit_eV": 0.38, "magnetic_order": "antiferromagnetic"}, "notes_on_the_results": {"notes": ["Spin–orbit coupling doesn't change the gap in r²SCAN on this structure, and so is taken not to change HSE06's.", "The coupling changes the ground state's gap by at most a third, and on average narrows its direct gaps by under a third of the least one, so the bands are taken not to be inverted by it.", "The remaining notes are on the crystal's structure and ground state.", "By the formula's charges, its Pb has a partly filled s shell, so in the real crystal those ions may split into two valences, and have no moments. In our tests the lowest forms of BaBiO₃, SrBiO₃ and BiO₂ had two Bi sites and no moments."]}, "run_times": {"this_property": ["HSE06 single point with band energies (20 atoms, 18 k-points, bands at 2 k-points, spin-polarised): 23 s on 32 vCPUs (Intel Xeon)."]}}